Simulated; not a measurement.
{"reaction": "MoCl5 + CH3CH(CH3)OH → Mo(CH3CH(CH3)O)Cl4 + HCl", "what": "Protolysis in the gas: the CH3CH(CH3)O of CH3CH(CH3)OH takes the place of Cl on Mo, and that leaves with its H.", "abbreviations": {"CH3CH(CH3)O": "isopropoxide"}, "about": "One reaction of two uncharged molecules in the gas. The first is a precursor for atomic layer or chemical vapour deposition, a fragment of one or the product of its earlier exchanges, and the other a co-reactant, etchant, by-product or radical that it may meet. Such reactions run where doses overlap, and are only analogues of those on a surface. The reaction was listed by rule, so the same pair may react faster in another way, and its molecules may never have been made. Each is taken as a monomer, though some, such as BH3 and many of Al's, dimerise. Formulas show which atoms are joined, and no multiple bonds.", "method": {"program": "PySCF 2.15.1, in Gaussian basis sets with density fitting. Elements beyond Kr have scalar-relativistic core potentials, and lighter ones no relativity.", "search": "The learned potential OrbMol-v2 searched each molecule's shapes, conformers and spins. It sought the path from random guesses with the bonds half made, and by drawing the free molecules together, and followed each saddle down on both sides. Isomers of one complex are taken to interconvert freely.", "structures": "The lowest few forms of each molecule and the lowest path's saddles were relaxed in ωB97X-D3(BJ), in def2-TZVP with def2-SVP on C and H. So were that path's intermediates, and the reactants' complex and the deepest one where the potential binds them by over 34 kJ/mol, in one whole spin. That functional also gave the harmonic vibrations (by finite differences), the dipoles, the Mayer bond orders and the Hirshfeld charges, whose free atoms are spherical, spin-restricted Hartree–Fock ones.", "energies": "Single points on those structures in def2-TZVPD, with no counterpoise correction. ωB97M-V is the main method, and each molecule has the spin that is lowest in it. Open shells are unrestricted, and so is a singlet saddle, pair's complex or molecule with a partly filled d shell, where ωB97X-D3(BJ) finds that lower. Those states were tested for stability only in that functional, from which the others start. The d⁰ molecules of Cr, Ru and Os were tested too, unless a doubt says otherwise, but are taken as open shells only where all four functionals prefer that by 8 kJ/mol or more, since exact exchange favours it. Other singlet molecules are restricted and untested. r²SCAN has no exact exchange, and usually puts barriers too low. Spin–orbit coupling is left out, but for the levels of free O, OH and halogen atoms, which are from separate first-order PBE0 runs in our DFT code.", "thermal_terms": "Ideal gases at 1 bar, of rigid rotors with unscaled harmonic vibrations, each in one conformer. The entropy of modes under about 100 cm⁻¹ is damped by Grimme's formula. All the methods share these terms.", "rates": "Transition-state theory from the free reactants over each saddle, with Eckart's tunnelling. That is in series with their meeting, as hard spheres 5 Å across, and with the products' parting, by detailed balance with such a meeting (or for a single product, with its falling apart at kT/h). They're forward rates, in the limit of high pressure, with any complex in a steady state. An error of 10 kJ/mol changes one eightfold at 300 °C. The shared entropies' error can be tenfold too, and isn't in the spread."}, "known_errors": ["Against measurements on small molecules, ωB97M-V missed three of our five marks. Its reaction enthalpies are off by 7 kJ/mol on average (8%) in 27 cases with no transition metal, which passed, and by 20 (24%) in 14 with one, which missed. Its 16 rates of abstraction are off threefold on average, which passed. Its 12 other rates are off twentyfold, and their changes between like cases by 106%, which missed. The worst are its only two of transition metals: Ti(NMe2)4 with NH3 is ten million times too slow, for no known reason, and Fe(CO)4 with H2, which changes spin, 20,000 times too fast. Its 20 activation energies are off by 7 kJ/mol (42%), which missed. In that order CCSD(T), which lacks that Ti case, is off by 6%, 16%, elevenfold, eightfold and 21%. Four more cases have no calculated rate. Nearly all the rates are of silanes and germanes, and none is of Mo, W, Ru, Rh or Ir, nor of an exchange between centres, a silylation, an addition to an oxo or a transfer of O.", "In 47 random cases with a rate, most of them small, a separate search from other random starts gave one over ten times higher in 1 (2%), by 300,000 times, and over ten times lower in 2.", "DFT refines only the potential's lowest saddle for a stage, unless that fails. "], "molecules": {"MoCl5": {"spin": "doublet", "reacting_bonds": ["Mo–Cl 2.28 Å, order 1.13"], "charges_e": ["Mo +0.65"], "dipole_D": 1.23, "symmetry_number": 2}, "CH3CH(CH3)OH": {"spin": "singlet", "reacting_bonds": ["H–O 0.96 Å, order 0.98"], "dipole_D": 1.7, "symmetry_number": 1}, "Mo(CH3CH(CH3)O)Cl4": {"spin": "doublet", "reacting_bonds": ["Mo–O 1.75 Å, order 1.22"], "charges_e": ["Mo +0.71"], "dipole_D": 5.6, "symmetry_number": 1}, "HCl": {"spin": "singlet", "reacting_bonds": ["H–Cl 1.28 Å, order 0.99"], "dipole_D": 1.26, "symmetry_number": 1}}, "reaction_enthalpy_at_298_K_kJ_mol": {"ωB97M-V": -62.3, "PW6B95-D3(BJ)": -51.2, "PBE0-D3(BJ)": -50.7, "r²SCAN-D4": -52.5, "range": "11.6 kJ/mol, 21% of their mean size", "signs": "agree"}, "of_which_zero_point_kJ_mol": -10.7, "reaction_entropy_at_298_K_J_mol_K": -28.8, "ωB97M-V_reaction_free_energy_at_1_bar_kJ_mol": {"100 °C": -50.9, "200 °C": -47.1, "300 °C": -43.3, "400 °C": -39.4}, "paths": [{"whole_spin": "doublet", "tries": 176, "path": "The lowest found. A lower one may exist.", "stages": [{"saddle_between": "the reactants' complex and the products' complex, by descents on the potential, whose saddle is like this one", "imaginary_mode_cm-1": "953i", "enthalpy_over_the_free_reactants_at_298_K_kJ_mol": {"ωB97M-V": -10.3, "PW6B95-D3(BJ)": -6.3, "PBE0-D3(BJ)": -12.8, "r²SCAN-D4": -22.2, "range": "15.9 kJ/mol, 123% of their mean size", "signs": "agree"}, "of_which_zero_point_kJ_mol": -10.4, "entropy_at_298_K_J_mol_K": -186.5, "parting": ["Mo–Cl 2.63 Å, order 0.57", "H–O 1.31 Å, order 0.28"], "forming": ["Mo–O 1.94 Å, order 0.77", "H–Cl 1.46 Å, order 0.62"], "charge_on_the_first_reactants_atoms_e": -0.11, "spin_on_them": 1.0, "structure_Å": "Mo 0.00 0.00 0.00; Cl -0.90 1.92 0.87; Cl -2.00 -0.65 -0.74; Cl 2.40 1.01 0.35; Cl 0.95 -1.87 -0.97; Cl 0.29 -0.86 2.03; C 1.89 0.68 -3.56; H 1.83 0.42 -4.63; H 2.34 1.68 -3.48; H 2.53 -0.05 -3.05; C 0.49 0.68 -2.97; H 0.06 -0.34 -3.02; C -0.47 1.69 -3.58; H -1.44 1.66 -3.06; H -0.63 1.45 -4.64; H -0.06 2.71 -3.50; O 0.60 1.00 -1.55; H 1.73 1.25 -0.92"}], "lowest_complexes_found": [{"what": "the reactants' complex", "enthalpy_over_the_free_reactants_at_298_K_kJ_mol": {"ωB97M-V": -78.6, "PW6B95-D3(BJ)": -75.1, "PBE0-D3(BJ)": -72.1, "r²SCAN-D4": -74.2, "range": "6.5 kJ/mol, 9% of their mean size", "signs": "agree"}, "entropy_at_298_K_J_mol_K": -176.1, "parting": ["Mo–Cl 2.30 Å, order 1.05", "H–O 0.97 Å, order 0.93"], "forming": ["Mo–O 2.25 Å, order 0.32", "H–Cl 2.52 Å, order 0.00"], "charge_on_the_first_reactants_atoms_e": -0.19, "spin_on_them": 1.0}]}], "rates": {"°C": [100, 200, 300, 400], "log10_rate_constant_cm3_per_molecule_and_s": {"ωB97M-V": [-14.8, -15.0, -15.1, -15.1], "PW6B95-D3(BJ)": [-15.4, -15.4, -15.4, -15.4], "PBE0-D3(BJ)": [-14.5, -14.7, -14.9, -14.9], "r²SCAN-D4": [-13.1, -13.7, -14.0, -14.2], "range": [2.3, 1.7, 1.4, 1.2]}, "ωB97M-V_log10_chance_per_collision": [-5.3, -5.5, -5.7, -5.7], "ωB97M-V_limited_at_300_°C_by": "a saddle", "ωB97M-V_tunnelling_factor_at_the_highest_saddle": [1.0, 1.0, 1.0, 1.0]}, "run_times": ["search over shapes, conformers and spins, with the learned potential OrbMol-v2, 4 runs (2 to 16 atoms): 10 to 82 s each on 4 vCPUs (AMD EPYC, Intel Xeon).", "ωB97X-D3(BJ) relaxations and vibrations, and single points in four functionals, in PySCF, 2 runs (6 to 16 atoms): 1,621 to 4,030 s each on 16 vCPUs (AMD EPYC).", "ωB97X-D3(BJ) relaxations and vibrations, and single points in four functionals, in PySCF, 2 runs (2 to 12 atoms): 8 to 201 s each on 4 vCPUs (AMD EPYC).", "search for a reaction's path, with the learned potential OrbMol-v2, 2 runs (18 atoms): 266 to 312 s each on 16 vCPUs (Intel Xeon).", "ωB97X-D3(BJ) saddle search and vibrations, and single points in four functionals, in PySCF (18 atoms): 2,377 s on 16 vCPUs (Intel Xeon).", "ωB97X-D3(BJ) relaxation of a complex, its vibrations, and single points in four functionals, in PySCF (18 atoms): 4,964 s on 16 vCPUs (AMD EPYC)."]}